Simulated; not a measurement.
{"property": "nucleation of a metal on a surface: a small cluster, flat against heaped", "metal": "Ti", "atoms": 4, "substrate": "α-cristobalite SiO₂(101) with 2.4 OSiMe₃ and 2.4 OH per nm²", "series": ["Ti clusters on α-cristobalite SiO₂(101) with 2.4 OSiMe₃ and 2.4 OH per nm², by the number of atoms", "Clusters of 4 atoms on α-cristobalite SiO₂(101) with 2.4 OSiMe₃ and 2.4 OH per nm², by the metal", "Clusters of 4 Ti atoms, by the substrate"], "slab": "The slab was cut from the bulk crystal, with two sheets of tetrahedra. Its lowest layers are held at the bulk's places, and their cut bonds are capped with H. Its top was annealed with the learned potential PET-MAD-S 1.6, and r²SCAN+rVV10 then chose among several forms. SiMe₃ took the place of H in half of the silanols. Its cell has 160 atoms. The groups are crowded, and this is one of several ways to place them.", "method": "Plane-wave PAW DFT, with a dipole correction, a 2×2 k-mesh and 0.03 eV of Gaussian smearing, from which the energies are extrapolated to none. r²SCAN+rVV10 (cutoff 570 eV) chose the structures. PBEsol (510 eV) and rev-vdW-DF2 (510 eV) relaxed those again wherever they give a value, with no wider search. All are on r²SCAN+rVV10's lattice. HSE06+D3(BJ) (510 eV) gives single points on r²SCAN+rVV10's structures. In the DFT code each final energy had a search for lower electronic states with collinear spins, which doesn't try every magnetic order. There is no spin–orbit, zero-point or thermal term, and no vibrations were calculated. The free atom is in each method's lowest state, which needn't be the real atom's.", "search": "The learned potentials PET-MAD-S v1.6.0 and PET-OMat-S v1.0.0 (with D3) and a third one relaxed 562 random, grown and altered starts, some of them as deep as the lone adatom, and any that split or came within 4.3 Å of its periodic image was dropped. r²SCAN+rVV10 at 450 eV on a 1×1 k-mesh shifted off Γ began to relax 44 of their low structures, and went on with 21, of which 6 had the full settings. A potential also chose some of the relaxations' steps, but every structure here ends on DFT's own forces (at most 0.06 eV/Å, or 0.08 in the other relaxed methods).", "definitions": "A cluster is heaped if an atom sits on top of others, or stands over 1.2 Å above one and clearly further from the slab, so an upright one counts. Any other is called flat, and can be tilted, puckered or even three-dimensional. Either may be a saddle. One under which a bond of the slab has parted counts apart, as reacted. Reactions, alloying and defects weren't searched for. But for their difference, the energies are of the lower of flat and heaped, and a positive binding is a gain.", "known_errors": "This method missed our own marks against measurements. In r²SCAN+rVV10, dimers' binding on metals had a median error of 47% (0.09 eV; always guessing the measured median gives 34%), too strong in 6 of 14, with the right sign in 10 of 11 changes over 0.1 eV. Lone atoms' binding, nearly all on metals, had a median error of 26% (0.53 eV; always guessing the measured median gives 15%), too strong in 21 of 26, with the right sign in 48 of 62 changes over 0.1 eV. Whether the flat cluster of six is the lower gave the observed wetting in 50 of 59 pairs, and wrongly said 'wets' in 9 and 'does not wet' in 0, while guessing that metals alone are wetted gets 50. No nitride, silica or passivated face was among these. A search of twice the effort from another seed, on 25 random pairs of this sort, ended over 0.1 eV lower for 8 of 129 structures and as much higher for 1 (by at most 1.2 eV, or 11% of that one's binding against free atoms). It found 6 forms that the first hadn't, and missed 3. With a denser mesh (and a metal one layer thicker) or a wider sheet, the binding per atom of 12 clusters of four against free atoms moved by at most 0.09 eV (2%). Heaped less flat moved by at most 0.11 eV (10% of its mean size), but for one case whose new search missed the lowest heap, by 2.0 eV.", "doubts": ["Some of these results are doubtful; see the notes after them."], "energies_eV": {"binding per atom, against lone adatoms": {"r²SCAN+rVV10": 1.63, "HSE06+D3(BJ)": 1.57}, "energy per atom over the bulk metal": {"r²SCAN+rVV10": 2.46}, "binding per atom, against free atoms": {"r²SCAN+rVV10": 2.42, "HSE06+D3(BJ)": 2.16}, "binding against two clusters, of 2 and 2 atoms": {"r²SCAN+rVV10": 1.72, "HSE06+D3(BJ)": 1.45}}, "agreement_on_the_sign": {"binding per atom, against lone adatoms": "all 2 methods agree"}, "changes_of_form": ["In PBEsol the heaped cluster reacted with the surface.", "In rev-vdW-DF2 the heaped cluster reacted with the surface.", "Of the flat structures that r²SCAN+rVV10 followed, 12 reacted with the surface. So the one that is given may be barely stable, or a saddle."], "reacted_over_the_lowest_intact_in_r²SCAN+rVV10_eV": -5.97, "structures_in_r²SCAN+rVV10": {"surface_cell_ang": [[12.86, 0.0], [-2.05, 12.69]], "flat": {"shape": "planar", "raised_atoms": 0, "distances_between_neighbours_ang": [2.3, 2.34, 2.37, 2.49, 2.65], "each_atom's_nearest_in_the_slab_ang": ["H 2.17, H 2.22, C 2.56", "H 2.04, C 2.44", "H 2.34, H 2.35, C 2.78", "H 3.13, H 3.17, H 3.47"], "heights_over_the_clean_slab's_highest_atom_but_H_ang": [0.75, 1.29, 1.28, 1.2], "largest_move_of_a_slab_atom_but_H_ang": 0.54, "bader_charge_e": 0.34, "atoms'_Hirshfeld_moments_muB": [1.3, -1.0, 0.2, 1.5], "moment_of_the_cell_muB": 2.0, "highest_filled_and_lowest_empty_level_on_the_mesh_from_the_vacuum_eV": [-3.25, -2.59], "binding_within_the_cluster_lifted_off_and_frozen_eV": 6.15, "binding_of_that_frozen_cluster_to_the_slab_eV": 0.84, "distance_to_its_periodic_image_ang": 8.9, "atoms_from_its_middle_ang": ["Ti -1.13 -0.61 -0.38", "Ti -0.77 1.95 0.16", "Ti 1.04 0.48 0.15", "Ti 0.86 -1.81 0.07"], "nearest_slab_atoms_ang": ["H 0.33 2.77 -1.35", "H -1.61 -2.17 -1.82", "H -1.64 -0.49 -2.54", "H 2.11 0.32 -1.92", "H 2.57 1.83 -1.01", "H -0.23 4.21 -0.36", "C -0.20 3.77 -1.37", "C -2.08 -1.50 -2.58", "H -1.21 3.66 -1.78", "C 2.63 1.29 -1.98", "H 2.12 1.91 -2.71"]}, "heaped": {"shape": "planar", "raised_atoms": 1, "distances_between_neighbours_ang": [2.09, 2.53, 2.57, 2.61, 2.69], "each_atom's_nearest_in_the_slab_ang": ["O 2.10, O 2.27, O 2.40", "O 2.11, O 2.17", "H 3.01, H 3.04, H 3.39, H 3.45", "H 2.33, O 2.33, H 2.34"], "heights_over_the_clean_slab's_highest_atom_but_H_ang": [-3.65, -2.55, -1.16, -1.73], "largest_move_of_a_slab_atom_but_H_ang": 2.11, "bader_charge_e": 2.44, "atoms'_Hirshfeld_moments_muB": [0.8, -1.3, 0.3, 1.9], "moment_of_the_cell_muB": 2.0, "highest_filled_and_lowest_empty_level_on_the_mesh_from_the_vacuum_eV": [-2.66, -1.8], "binding_within_the_cluster_lifted_off_and_frozen_eV": 6.01, "binding_of_that_frozen_cluster_to_the_slab_eV": 3.66, "distance_to_its_periodic_image_ang": 8.8, "atoms_from_its_middle_ang": ["Ti 0.46 -0.08 -1.38", "Ti -0.42 2.07 -0.28", "Ti -0.33 -0.04 1.11", "Ti 0.29 -1.95 0.54"], "nearest_slab_atoms_ang": ["O -0.98 -0.76 -2.75", "O -2.36 2.05 -1.10", "O 1.41 3.23 -0.14", "O 1.94 0.81 -2.86", "H -1.50 -2.76 1.80", "O 1.89 -2.00 -1.15", "H -1.14 -3.79 0.35", "Si 1.64 2.30 -1.73", "H -1.91 2.90 1.66", "Si -1.80 0.83 -2.24", "H -0.32 3.71 1.72", "C -1.68 -3.74 1.31", "O 0.59 3.28 -2.57", "H 2.77 -1.74 -0.82", "H -3.12 2.64 -1.27", "C -1.39 3.84 1.91", "H 1.89 1.56 2.38", "H 3.01 -0.83 1.46", "O -1.97 4.78 -0.65", "H 0.58 -5.09 0.46", "Si 1.84 -2.70 -2.68", "Si -1.19 -2.32 -3.08", "O 0.30 -3.02 -2.94", "H -1.30 -4.53 1.95"]}, "reacted": {"shape": "planar", "distances_between_neighbours_ang": [2.46, 2.57, 2.64, 2.71, 2.9], "each_atom's_nearest_in_the_slab_ang": ["H 1.77, O 1.98, O 2.00, O 2.17", "H 1.85, H 1.87, O 2.10", "H 1.84, O 2.33, O 2.50, O 2.67", "O 1.85"], "heights_over_the_clean_slab's_highest_atom_but_H_ang": [-2.89, -2.27, -3.15, -2.59], "slab_bonds_parted": {"H–O": 2, "O–Si": 1}, "largest_move_of_a_slab_atom_but_H_ang": 3.1, "bader_charge_e": 4.74, "atoms'_Hirshfeld_moments_muB": [-0.9, -0.4, 1.9, 1.1], "moment_of_the_cell_muB": 2.0, "highest_filled_and_lowest_empty_level_on_the_mesh_from_the_vacuum_eV": [-2.59, -1.46], "distance_to_its_periodic_image_ang": 8.9, "atoms_from_its_middle_ang": ["Ti 1.21 -1.86 -0.16", "Ti 1.06 0.52 0.45", "Ti -0.89 1.94 -0.43", "Ti -1.38 -0.60 0.14"], "nearest_slab_atoms_ang": ["H 2.40 -0.76 0.54", "H 0.07 1.94 1.14", "O 0.01 -1.12 1.24", "O 2.74 -3.05 -0.65", "H -1.87 -2.69 0.16", "O 0.84 -1.67 -2.30", "O -0.40 4.19 -0.08", "O -1.55 -0.55 -2.24", "O 3.24 1.51 0.00", "H 1.59 1.74 2.52", "Si 0.21 -0.10 -1.80", "O 0.02 3.19 -2.39", "H -2.50 -2.21 1.79", "O -2.95 1.66 -2.10", "C -2.63 -2.90 0.95", "O -0.20 -3.98 -1.64", "C 2.67 1.68 2.70", "Si 0.63 -3.18 -2.81", "H 2.96 0.64 2.84", "Si 0.00 4.62 -1.60", "H -3.93 -0.48 1.86", "O -4.01 -0.71 -1.52", "H -3.61 -2.81 0.50", "Si -3.00 0.07 -2.54", "H 0.05 -3.78 2.14", "Si 3.34 -3.47 -2.05", "H -2.66 3.72 1.75", "Si 3.68 2.45 1.33", "O -3.84 3.56 -0.64", "Si 1.16 2.22 -3.12"]}}, "states_in_HSE06+D3(BJ)": {"flat": {"moment_of_the_cell_muB": 0.0, "highest_filled_and_lowest_empty_level_on_the_mesh_from_the_vacuum_eV": [-3.36, -2.33]}, "heaped": {"moment_of_the_cell_muB": 2.0, "highest_filled_and_lowest_empty_level_on_the_mesh_from_the_vacuum_eV": [-3.09, -1.42]}, "clean slab": {"band_edges_from_the_vacuum_on_a_2x2_mesh_through_Gamma_eV": [-7.51, -0.78]}}, "lone_adatom": {"binding_against_the_free_atom_eV": {"r²SCAN+rVV10": 0.78, "PBEsol": 1.02, "rev-vdW-DF2": 0.86, "HSE06+D3(BJ)": 0.59}, "in_r²SCAN+rVV10": {"each_atom's_nearest_in_the_slab_ang": ["H 2.22, H 2.29, O 2.37, O 2.41, O 2.43, O 2.53"], "heights_over_the_clean_slab's_highest_atom_but_H_ang": [-3.03], "largest_move_of_a_slab_atom_but_H_ang": 0.85, "bader_charge_e": 0.6, "atoms'_Hirshfeld_moments_muB": [2.9], "moment_of_the_cell_muB": 4.0, "highest_filled_and_lowest_empty_level_on_the_mesh_from_the_vacuum_eV": [-1.96, -1.27]}}, "free_atom's_unpaired_electrons": {"r²SCAN+rVV10": 4.0, "PBEsol": 4.0, "rev-vdW-DF2": 3.5, "HSE06+D3(BJ)": 2.0}, "bulk_metal_cohesive_energy_eV": {"r²SCAN+rVV10": 4.88, "PBEsol": 5.82, "rev-vdW-DF2": 5.38}, "clean_slab_in_r²SCAN+rVV10": {"band_edges_from_the_vacuum_on_a_2x2_mesh_through_Gamma_eV": [-6.86, -0.93]}, "other_runs": "Those of the lone adatom, the clean slab and the other references are in this pair's record of two atoms, and each smaller cluster's in its own.", "notes_on_the_results": {"doubts": ["Under the lone adatom, a slab atom over 4.5 Å away moved by 0.9 Å, so its energy may include a change of the surface itself.", "The lone adatom lies 3.0 Å below the slab's highest atom but H, and so in the surface or a hollow of it.", "Under the flat cluster of 3, a slab atom over 4.5 Å away moved by 2.0 Å, so its energy may include a change of the surface itself.", "An atom of the flat cluster of 3 lies 2.9 Å below the slab's highest atom but H, and so in the surface or a hollow of it.", "Under the heaped cluster of 3, a slab atom over 4.5 Å away moved by 0.8 Å, so its energy may include a change of the surface itself.", "An atom of the heaped cluster of 3 lies 2.0 Å below the slab's highest atom but H, and so in the surface or a hollow of it.", "Under the flat cluster, a slab atom over 4.5 Å away moved by 0.5 Å, so its energy may include a change of the surface itself.", "Under the heaped cluster, a slab atom over 4.5 Å away moved by 1.7 Å, so its energy may include a change of the surface itself.", "An atom of the heaped cluster lies 3.6 Å below the slab's highest atom but H, and so in the surface or a hollow of it.", "The flat cluster rests on top of the surface's caps, 4.4 Å higher than the foot of the heaped one, which reaches between them, so heaped less flat isn't a preference of shape. Starts at the lone adatom's depth left no lower intact flat one, though a flat one between them may have been missed.", "With 3 Ti, a heaped structure that was about 0.8 eV lower on the rough settings didn't keep that form as it was relaxed further. So the heaped one that is left lies high, and the energies that would rest on it are left out.", "With 4 Ti, a flat structure that was about 2.2 eV lower on the rough settings didn't keep that form as it was relaxed further. So the flat one that is left lies high, and the energies that would rest on it are left out.", "With 2, 3 and 4 Ti a reacted structure lies lower in r²SCAN+rVV10, so the intact ones that the energies use are only metastable.", "The program questioned the state or energy of the flat cluster in rev-vdW-DF2 (reoriented_spins)."]}, "run_times": ["relaxations with a learned potential, and not DFT, 5 runs (164 atoms): 1 to 38 s each on one shared H100.", "search for a cluster's structures on the learned potential PET-MAD-S v1.6.0 (164 atoms): 2,800 s on 8 vCPUs (AMD EPYC).", "search for a cluster's structures on the learned potential PET-OMat-S v1.0.0 (164 atoms): 2,138 s on 8 vCPUs (AMD EPYC).", "r²SCAN+rVV10 points of a first look at a cluster, in the DFT code, 12 runs (164 atoms): 14 to 24 s each on one H100.", "r²SCAN+rVV10 points of a first look at a cluster (first steps chosen on PET-MAD-S v1.6.0, corrected to them), in the DFT code, 17 runs (164 atoms): 25 to 41 s each on one H100.", "r²SCAN+rVV10 points of a first look at a cluster (first steps chosen on PET-OMat-S v1.0.0, corrected to them), in the DFT code, 14 runs (164 atoms): 22 to 39 s each on one H100.", "r²SCAN+rVV10 points that relax a cluster (first steps chosen on PET-OMat-S v1.0.0, corrected to them), in the DFT code, 6 runs (164 atoms): 44 to 114 s each on one H100.", "r²SCAN+rVV10 points that relax a cluster, in the DFT code, 3 runs (164 atoms): 29 to 46 s each on one H100.", "r²SCAN+rVV10 points that relax a cluster (first steps chosen on PET-MAD-S v1.6.0, corrected to them), in the DFT code, 11 runs (164 atoms): 58 to 138 s each on one H100.", "r²SCAN+rVV10 points that relax a cluster, with the search for lower states, in the DFT code, 4 runs (164 atoms): 57 to 160 s each on one H100.", "r²SCAN+rVV10 points that relax a cluster, with the search for lower states (first steps chosen on PET-MAD-S v1.6.0, corrected to them), in the DFT code, 3 runs (164 atoms): 54 to 80 s each on one H100.", "search for a cluster's structures at the lone adatom's depth, on the learned potential PET-MAD-S v1.6.0, 3 runs (164 atoms): 448 to 707 s each on 16 vCPUs (AMD EPYC, Intel Xeon).", "search for a cluster's structures at the lone adatom's depth, on the learned potential PET-OMat-S v1.0.0, 3 runs (164 atoms): 364 to 741 s each on 16 vCPUs (AMD EPYC, Intel Xeon).", "PBEsol points that relax a cluster, with the search for lower states, in the DFT code, 3 runs (164 atoms): 34 to 75 s each on one H100.", "rev-vdW-DF2 points that relax a cluster, with the search for lower states, in the DFT code (164 atoms): 78 s on one H100.", "HSE06+D3(BJ) single point of a cluster on its slab, with the search for lower states, in the DFT code, 2 runs (164 atoms): 292 to 409 s each on one H100.", "r²SCAN+rVV10 single points of a cluster lifted off its slab, with the search for lower states, in the DFT code, 2 runs (4 atoms): 19 to 33 s each on one H100.", "PBEsol points that relax a cluster, with the search for lower states (first steps chosen on PET-MAD-S v1.6.0, corrected to them), in the DFT code (164 atoms): 104 s on one H100.", "rev-vdW-DF2 points that relax a cluster, with the search for lower states (first steps chosen on PET-MAD-S v1.6.0, corrected to them), in the DFT code (164 atoms): 157 s on one H100."]}